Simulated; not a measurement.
{"formula": "Mn5FeRh6", "space_group": "Immm", "property": "plasma frequency and Fermi velocity", "method": {"name": "r²SCAN", "program": "The DFT code and BoltzTraP2 26.3.1", "known_error": "In our tests on 28 metals, its plasma frequencies missed the measured ones by 13% in the median and were mostly too high, most of all in the magnets Fe and FeSn, at 1.7 and 2.6 times the measured."}, "notes": ["BoltzTraP2 interpolated the bands from 14012 irreducible k-points. The sums over the Fermi surface are at 300 K, without spin–orbit coupling. The plasma frequency is Drude's, unscreened. All electrons are taken to have one mean free path λ, which isn't calculated. Correlations that make electrons heavier are left out.", "These are the figures of the magnetic order that is given, and can change much with that order.", "The remaining notes are on the crystal's structure and ground state.", "r²SCAN can give a metal moments that are too large, or that the real one lacks, and can choose the wrong order.", "r²SCAN's large moments on Mn made several metals' volumes over 5% too large in our tests."], "caution": "The crystal's structure or ground state is in some doubt; see the notes after the results.", "structure": {"cell": {"a": 4.238, "b": 6.182, "c": 12.748}, "sites": [["Mn", "2a", 0, 0, 0], ["Mn", "4i", 0, 0, 0.3311], ["Mn", "4j", 0.5, 0, 0.1651], ["Fe", "2d", 0.5, 0, 0.5], ["Rh", "4h", 0, 0.2433, 0.5], ["Rh", "8l", 0, 0.2534, 0.1659]], "relaxed_in": "r²SCAN", "starting_structure": "a guess, made by putting other elements into another crystal's structure, and relaxing or resizing it with learned potentials"}, "values": {"plasma_frequency_eV": 3.77, "rms_fermi_velocity_1e5_m_per_s": 4.05, "resistivity_times_mean_free_path_1e-16_ohm_m2": 15.5, "lowest_plasma_frequency_eV": 2.39, "highest_plasma_frequency_eV": 4.56, "resistivity_times_mean_free_path_along_best_axis_1e-16_ohm_m2": 10.0, "resistivity_times_mean_free_path_along_worst_axis_1e-16_ohm_m2": 34.4}, "ground_state": {"method": "r²SCAN", "program": "dft", "energy_above_hull_meV_per_atom": 0, "magnetic_order": "antiferromagnetic"}, "notes_on_the_results": {"notes": ["The plasma frequency is 4.56 eV along b, 4.02 along a and 2.39 along c, with a root mean square of 3.77. On their own k-mesh, these sums have 0.46 states per eV and atom at the Fermi level.", "The resistivity times λ is 10.0 × 10⁻¹⁶ Ω m² along b, 15.4 along a and 34.4 along c, with a harmonic mean of 15.5.", "The remaining notes are on the crystal's structure and ground state.", "Against the structure on which the magnetic orders were first compared, the lowest one's relaxation strains the crystal by up to 2.3%.", "The ground state leaves out spin–orbit coupling, which is strong on Rh, and can change or remove the moments, and with them the order and any gap."]}, "run_times": {"this_property": ["r²SCAN single point with band energies, 110 runs (24 atoms, 270 k-points, spin-polarised): from 76 s (bands at 184 k-points) to 5.5 min (bands at 233 k-points) on 16 vCPUs, summing to 4.5 h.", "BoltzTraP2, band interpolation and Boltzmann transport, 5 runs (24 atoms, 24 bands): from 4 s (50 irreducible k-points) to 22 s (1,881 irreducible k-points) on 4 vCPUs (AMD EPYC), summing to 44 s.", "BoltzTraP2, band interpolation and Boltzmann transport, 2 runs (24 atoms, 24 bands): 1.9 min (5,126 irreducible k-points) and 12 min (14,012 irreducible k-points) on 32 vCPUs.", "Together these used 79 vCPU-hours."]}}